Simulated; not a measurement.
{"series": "Pairs of Al on a site of Si with a defect between the sites in 4H-SiC, at the charge -1", "what_changes": "the partner", "about": "These values are gathered from the members' own records, and the series may have further members that aren't given here. A pair of members is compared in the methods that have both. The methods disagree on it if two put it in opposite orders, each by more than any stated margin, and it's otherwise too close to tell if one is within that margin. Signs are counted likewise. A percentage is null where the mean size is within the margin. Agreement between methods doesn't show that they're right.", "quantities": [{"quantity": "the relaxation volume with the Fermi level tied to the valence band's edge, in Å³", "methods_and_checks": ["Plane-wave PAW DFT, from supercells' stresses, with each method on its own lattice. Against measurements, and as a share of their mean size, HSE06 missed the volumes of 12 dopants in Si, Ge, GaAs and diamond by 20% on average, the pressure shifts of 16 levels in Si, Ge, GaAs and InP by 19%, and the traceless dipoles of 6 defects in Si and diamond by 26%, with every clear sign right. Most of those levels' shifts are largely the band's own. No other host was checked, and so no oxide or nitride."], "members": [{"member": "an interstitial C", "HSE06": 14.2, "DD-r²SCAN": 14.4, "r²SCAN": 14.4}, {"member": "an interstitial O", "HSE06": 13.7, "DD-r²SCAN": 13.8, "r²SCAN": 13.8}], "agreement": {"margin": 0.7, "all methods": {"on_each_member's_sign": {"agree": 2, "disagree": 0}, "on_each_pair's_order": {"agree": 0, "disagree": 0, "too_close_to_tell": 1}}, "DD-r²SCAN against HSE06": {"on_each_member's_sign": {"agree": 2, "disagree": 0}, "on_each_pair's_order": {"agree": 0, "disagree": 0, "too_close_to_tell": 1}, "mean_difference": 0.15, "mean_absolute_difference_as_percent_of_the_mean_size": 1.1, "mean_absolute_difference_in_changes_between_members_as_percent_of_their_mean_size": null}, "r²SCAN against HSE06": {"on_each_member's_sign": {"agree": 2, "disagree": 0}, "on_each_pair's_order": {"agree": 0, "disagree": 0, "too_close_to_tell": 1}, "mean_difference": 0.15, "mean_absolute_difference_as_percent_of_the_mean_size": 1.1, "mean_absolute_difference_in_changes_between_members_as_percent_of_their_mean_size": null}}}]}